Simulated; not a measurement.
{"formula": "Li2La3CmSb2O12", "space_group": "P1", "property": "Bader charges", "method": {"name": "r²SCAN, with Bader's analysis of the density", "program": "our DFT code", "known_error": "In our tests on over 100 crystals, our DFT code's and VASP's mean charges of an element differed by 0.01 e in the median, and by about 0.3 e at most, in perchlorates, where our DFT code's match a calculation with all the electrons."}, "notes": ["A Bader charge is not an oxidation state: in a salt it's usually smaller, and in an alloy it also counts how the atoms share the space.", "Our own script averages the atoms' charges, and gives any maximum of the density on a bond between two like atoms of a non-metal or metalloid to those atoms.", "The values leave out spin–orbit coupling.", "The remaining notes are on the crystal's structure and ground state.", "Nearly all the compounds of Cm from which the hull is built are copies of like elements' compounds, so a missing competing phase is likelier than usual.", "The gap in r²SCAN is typically 20 to 30% too narrow, by our tests.", "With spin–orbit coupling a gap in r²SCAN is usually too narrow, so it needn't be nearer the real one than the gap without.", "r²SCAN can choose the wrong magnetic order, or give one to a crystal that really has none."], "caution": "The crystal's structure or ground state is in some doubt; see the notes after the results.", "structure": {"cell": {"a": 5.59, "b": 5.75, "c": 7.955, "alpha": 90.01, "beta": 90.41, "gamma": 90.24}, "sites": [["Li", "1a", 0, 0, 0], ["Li", "1a", 0.49, 0.4997, 0.507], ["La", "1a", 0.0062, 0.5514, 0.2531], ["La", "1a", 0.4838, 0.0487, 0.2531], ["La", "1a", 0.9818, 0.4528, 0.7553], ["Cm", "1a", 0.5106, 0.9452, 0.7509], ["Sb", "1a", -0.0026, 0.003, 0.5063], ["Sb", "1a", 0.4915, 0.5014, 1.0015], ["O", "1a", 0.1009, 0.0306, 0.7447], ["O", "1a", 0.1855, 0.2881, 0.4541], ["O", "1a", 0.204, 0.31, 0.0474], ["O", "1a", 0.281, 0.8084, 0.4594], ["O", "1a", 0.3003, 0.7844, 0.0534], ["O", "1a", 0.4033, 0.5383, 0.7615], ["O", "1a", 0.584, 0.4728, 0.2423], ["O", "1a", 0.6777, 0.2156, 0.9486], ["O", "1a", 0.7103, 0.1932, 0.556], ["O", "1a", 0.7752, 0.7, 0.9568], ["O", "1a", 0.8006, 0.7226, 0.5573], ["O", "1a", 0.9054, 0.9761, 0.2652]], "relaxed_in": "r²SCAN", "starting_structure": "a guess, made by putting other elements into another crystal's structure, with its cell estimated from like compounds, by learned potentials and a fit to DFT's volumes"}, "values": {"mean_charges_e": {"Li": 0.91, "La": 2.17, "Cm": 2.14, "Sb": 3.0, "O": -1.37}, "mean_basin_volumes_Å3": {"Li": 3.1, "La": 17.9, "Cm": 17.0, "Sb": 8.6, "O": 13.5}}, "ground_state": {"method": "r²SCAN", "program": "our DFT code", "energy_above_hull_meV_per_atom": 3, "magnetic_order": "ferromagnetic", "kind_of_order_is_decided_in_this_method": false}, "notes_on_the_results": {"notes": ["The remaining notes are on the crystal's structure and ground state.", "The magnetic order is undecided, since the lowest states are too close to rank with confidence.", "The gap depends on the order: in r²SCAN and on the same k-points, another state, with opposed spins and no net moment, has a gap that is 0.07 eV wider."]}, "run_times": {"this_property": ["Our DFT code, r²SCAN single point with Bader charges (20 atoms, 160 k-points, spin-polarised): 62 s on 16 vCPUs (AMD EPYC)."]}}